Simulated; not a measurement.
{"reaction": "Ru(CH2CHCHCH2)(PhEt) + Cl → Ru(cyclo[C(CHCH3)CHCHCHCHCH])(CH2CHCHCH2) + HCl", "what": "Abstraction in the gas: Cl takes H from C.", "abbreviations": {"PhEt": "ethylbenzene, C8H10", "CH2CHCHCH2": "butadiene"}, "about": "One reaction of two uncharged molecules in the gas. The first is a precursor for atomic layer or chemical vapour deposition, a fragment of one or the product of its earlier exchanges, and the other a co-reactant, etchant, by-product or radical that it may meet. Such reactions run where doses overlap, and are only analogues of those on a surface. The reaction was listed by rule, so the same pair may react faster in another way, and its molecules may never have been made. Each is taken as a monomer, though some, such as BH3 and many of Al's, dimerise. Formulas show which atoms are joined, and no multiple bonds.", "method": {"program": "PySCF 2.15.1, in Gaussian basis sets with density fitting. Elements beyond Kr have scalar-relativistic core potentials, and lighter ones no relativity.", "search": "The learned potential OrbMol-v2 searched each molecule's shapes, conformers and spins. It sought the path from random guesses with the bonds half made, and by drawing the free molecules together, and followed each saddle down on both sides. Isomers of one complex are taken to interconvert freely.", "structures": "The lowest few forms of each molecule and the lowest path's saddles were relaxed in ωB97X-D3(BJ), in def2-TZVP with def2-SVP on C and H. So were that path's intermediates, and the reactants' complex and the deepest one where the potential binds them by over 34 kJ/mol, in one whole spin. That functional also gave the harmonic vibrations (by finite differences), the dipoles, the Mayer bond orders and the Hirshfeld charges, whose free atoms are spherical, spin-restricted Hartree–Fock ones.", "energies": "Single points on those structures in def2-TZVPD, with no counterpoise correction. ωB97M-V is the main method, and each molecule has the spin that is lowest in it. Open shells are unrestricted, and so is a singlet saddle, pair's complex or molecule with a partly filled d shell, where ωB97X-D3(BJ) finds that lower. Those states were tested for stability only in that functional, from which the others start. The d⁰ molecules of Cr, Ru and Os were tested too, unless a doubt says otherwise, but are taken as open shells only where all four functionals prefer that by 8 kJ/mol or more, since exact exchange favours it. Other singlet molecules are restricted and untested. r²SCAN has no exact exchange, and usually puts barriers too low. Spin–orbit coupling is left out, but for the levels of free O, OH and halogen atoms, which are from separate first-order PBE0 runs in our DFT code.", "thermal_terms": "Ideal gases at 1 bar, of rigid rotors with unscaled harmonic vibrations, each in one conformer. The entropy of modes under about 100 cm⁻¹ is damped by Grimme's formula. All the methods share these terms.", "rates": "Transition-state theory from the free reactants over each saddle, with Eckart's tunnelling. That is in series with their meeting, as hard spheres 5 Å across, and with the products' parting, by detailed balance with such a meeting (or for a single product, with its falling apart at kT/h). They're forward rates, in the limit of high pressure, with any complex in a steady state. An error of 10 kJ/mol changes one eightfold at 300 °C. The shared entropies' error can be tenfold too, and isn't in the spread."}, "known_errors": ["Against measurements on small molecules, ωB97M-V missed three of our five marks. Its reaction enthalpies are off by 7 kJ/mol on average (8%) in 27 cases with no transition metal, which passed, and by 20 (24%) in 14 with one, which missed. Its 16 rates of abstraction are off threefold on average, which passed. Its 12 other rates are off twentyfold, and their changes between like cases by 106%, which missed. The worst are its only two of transition metals: Ti(NMe2)4 with NH3 is ten million times too slow, for no known reason, and Fe(CO)4 with H2, which changes spin, 20,000 times too fast. Its 20 activation energies are off by 7 kJ/mol (42%), which missed. In that order CCSD(T), which lacks that Ti case, is off by 6%, 16%, elevenfold, eightfold and 21%. Four more cases have no calculated rate. Nearly all the rates are of silanes and germanes, and none is of Mo, W, Ru, Rh or Ir, nor of an exchange between centres, a silylation, an addition to an oxo or a transfer of O.", "In 47 random cases with a rate, most of them small, a separate search from other random starts gave one over ten times higher in 1 (2%), by 300,000 times, and over ten times lower in 2.", "DFT refines only the potential's lowest saddle for a stage, unless that fails. "], "molecules": {"Ru(CH2CHCHCH2)(PhEt)": {"spin": "singlet", "reacting_bonds": ["C–H 1.10 Å, order 0.94"], "charges_e": ["Ru +0.32", "C -0.07"], "dipole_D": 2.41, "symmetry_number": 1}, "Cl": {"spin": "doublet", "dipole_D": 0.0, "symmetry_number": 1}, "Ru(cyclo[C(CHCH3)CHCHCHCHCH])(CH2CHCHCH2)": {"spin": "doublet", "charges_e": ["Ru +0.33"], "dipole_D": 1.99, "symmetry_number": 1}, "HCl": {"spin": "singlet", "reacting_bonds": ["Cl–H 1.28 Å, order 0.99"], "charges_e": ["Cl -0.13"], "dipole_D": 1.26, "symmetry_number": 1}}, "reaction_enthalpy_at_298_K_kJ_mol": {"ωB97M-V": -53.8, "PW6B95-D3(BJ)": -64.9, "PBE0-D3(BJ)": -65.0, "r²SCAN-D4": -78.7, "range": "24.9 kJ/mol, 38% of their mean size", "signs": "agree"}, "of_which_zero_point_kJ_mol": -19.1, "reaction_entropy_at_298_K_J_mol_K": 27.8, "ωB97M-V_reaction_free_energy_at_1_bar_kJ_mol": {"100 °C": -64.4, "200 °C": -67.6, "300 °C": -71.0, "400 °C": -74.4}, "paths": [{"whole_spin": "doublet", "tries": 224, "path": "The lowest found. A lower one may exist.", "stages": [{"saddle_between": "the reactants' complex and the products' complex, by descents on the potential, whose saddle is like this one", "imaginary_mode_cm-1": "387i", "enthalpy_over_the_free_reactants_at_298_K_kJ_mol": {"ωB97M-V": -52.7, "PW6B95-D3(BJ)": -59.7, "PBE0-D3(BJ)": -71.1, "r²SCAN-D4": -81.9, "range": "29.2 kJ/mol, 44% of their mean size", "signs": "agree"}, "of_which_zero_point_kJ_mol": -16.2, "entropy_at_298_K_J_mol_K": -118.9, "parting": ["C–H 1.60 Å, order 0.26"], "forming": ["Cl–H 1.42 Å, order 0.69"], "charge_on_the_first_reactants_atoms_e": 0.27, "spin_on_them": 1.01, "structure_Å": "Ru 0.00 0.00 0.00; C 0.23 1.58 -1.41; H -0.10 2.60 -1.19; H -0.17 1.17 -2.34; C 1.52 1.19 -0.94; H 2.14 1.86 -0.35; C 1.90 -0.18 -0.98; H 2.79 -0.47 -0.41; C 0.98 -1.15 -1.49; H 1.22 -2.21 -1.34; H 0.42 -0.95 -2.41; C 2.32 -0.91 4.10; H 2.85 -1.52 3.35; H 1.67 -1.59 4.68; H 3.09 -0.52 4.78; C 1.55 0.22 3.46; H 1.53 1.19 3.99; H 2.67 0.73 2.44; C 0.52 0.01 2.56; C 0.28 -1.26 1.87; H 1.00 -2.07 2.00; C -0.96 -1.55 1.25; H -1.17 -2.56 0.90; C -1.92 -0.52 1.05; H -2.87 -0.73 0.55; C -1.54 0.81 1.37; H -2.20 1.64 1.11; C -0.29 1.07 1.98; H -0.02 2.11 2.20; Cl 3.80 1.10 1.67"}], "lowest_complexes_found": [{"what": "the reactants' complex", "enthalpy_over_the_free_reactants_at_298_K_kJ_mol": {"ωB97M-V": -171.9, "PW6B95-D3(BJ)": -170.6, "PBE0-D3(BJ)": -171.2, "r²SCAN-D4": -181.7, "range": "11.1 kJ/mol, 6% of their mean size", "signs": "agree"}, "entropy_at_298_K_J_mol_K": -96.0, "parting": ["C–H 1.10 Å, order 0.93"], "forming": ["Cl–H 3.05 Å, order 0.00"], "other_bonds_between_the_two": ["Ru–Cl 2.32 Å, order 0.78"], "charge_on_the_first_reactants_atoms_e": 0.37, "spin_on_them": 0.94}]}], "rates": {"°C": [100, 200, 300, 400], "log10_rate_constant_cm3_per_molecule_and_s": {"ωB97M-V": [-9.4, -9.4, -9.3, -9.3], "PW6B95-D3(BJ)": [-9.4, -9.4, -9.3, -9.3], "PBE0-D3(BJ)": [-9.4, -9.4, -9.3, -9.3], "r²SCAN-D4": [-9.4, -9.4, -9.3, -9.3], "range": [0.0, 0.0, 0.0, 0.0]}, "ωB97M-V_log10_chance_per_collision": [0.0, 0.0, 0.0, 0.0], "ωB97M-V_limited_at_300_°C_by": "the reactants' meeting, so this is only a ceiling, and the need to line up can make the real rate far lower", "ωB97M-V_tunnelling_factor_at_the_highest_saddle": [1.0, 1.0, 1.0, 1.0]}, "doubts": ["Some of these results are doubtful; see the notes after them."], "notes_on_the_results": {"doubts": ["Its highest saddle lies below the free reactants in electronic energy, where transition-state theory overstates the rate. No barrier was sought on the way into the complex before it.", "At 100 °C and 1 bar a complex's free energy in ωB97M-V is 71 kJ/mol under both the free reactants' and the products'. So once collisions have cooled it the pair can be held there, and the products may come far more slowly than this rate, which counts only free reactants."]}, "run_times": ["search over shapes, conformers and spins, with the learned potential OrbMol-v2, 2 runs (28 to 29 atoms): 125 to 184 s each on 16 vCPUs (AMD EPYC, Intel Xeon).", "ωB97X-D3(BJ) relaxations and vibrations, and single points in four functionals, in PySCF, 2 runs (28 to 29 atoms): 4,377 to 9,138 s each on 8 vCPUs (AMD EPYC).", "ωB97X-D3(BJ) relaxations and vibrations, and single points in four functionals, in PySCF, 2 runs (1 to 2 atoms): 4 to 8 s each on 4 vCPUs (AMD EPYC).", "search over shapes, conformers and spins, with the learned potential OrbMol-v2 (2 atoms): 10 s on 4 vCPUs (AMD EPYC).", "search for a reaction's path, with the learned potential OrbMol-v2, 2 runs (30 atoms): 1,314 to 1,522 s each on 16 vCPUs (AMD EPYC, Intel Xeon).", "ωB97X-D3(BJ) saddle search and vibrations, and single points in four functionals, in PySCF (30 atoms): 6,707 s on 16 vCPUs (Intel Xeon).", "ωB97X-D3(BJ) relaxation of a complex, its vibrations, and single points in four functionals, in PySCF (30 atoms): 9,018 s on 16 vCPUs (Intel Xeon)."]}